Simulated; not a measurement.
{"formula": "La3Sb2S", "space_group": "Immm", "property": "plasma frequency and Fermi velocity", "method": {"name": "r²SCAN+rVV10", "program": "The DFT code and BoltzTraP2 26.3.1", "known_error": "In our tests on 28 metals, its plasma frequencies missed the measured ones by 13% in the median and were mostly too high, most of all in the magnets Fe and FeSn, at 1.7 and 2.6 times the measured."}, "notes": ["BoltzTraP2 interpolated the bands from 454 irreducible k-points. The sums over the Fermi surface are at 300 K, without spin–orbit coupling. The plasma frequency is Drude's, unscreened. All electrons are taken to have one mean free path λ, which isn't calculated. Correlations that make electrons heavier are left out."], "structure": {"cell": {"a": 4.464, "b": 6.354, "c": 13.378}, "sites": [["La", "2a", 0, 0, 0], ["La", "4i", 0, 0, 0.3438], ["Sb", "4j", 0.5, 0, 0.1704], ["S", "2d", 0.5, 0, 0.5]], "relaxed_in": "r²SCAN+rVV10", "starting_structure": "a guess, made by putting other elements into a known structure and scaling its cell"}, "values": {"plasma_frequency_eV": 3.29, "rms_fermi_velocity_1e5_m_per_s": 6.17, "resistivity_times_mean_free_path_1e-16_ohm_m2": 28.5, "lowest_plasma_frequency_eV": 3.19, "highest_plasma_frequency_eV": 3.47, "resistivity_times_mean_free_path_along_best_axis_1e-16_ohm_m2": 26.6, "resistivity_times_mean_free_path_along_worst_axis_1e-16_ohm_m2": 30.1}, "ground_state": {"method": "r²SCAN+rVV10", "program": "dft", "energy_above_hull_meV_per_atom": 37, "magnetic_order": "none"}, "notes_on_the_results": {"notes": ["The plasma frequency is 3.47 eV along b, 3.21 along c and 3.19 along a, with a root mean square of 3.29. On their own k-mesh, these sums have 0.34 states per eV and atom at the Fermi level.", "The resistivity times λ is 26.6 × 10⁻¹⁶ Ω m² along b, 29.2 along c and 30.1 along a, with a harmonic mean of 28.5."]}, "run_times": {"this_property": ["r²SCAN+rVV10 single point with band energies (6 atoms, 243 k-points, bands at 77 k-points): 10 s on 4 vCPUs (AMD EPYC).", "r²SCAN+rVV10 single point with band energies, 4 runs (6 atoms, 243 k-points): from 7 s (bands at 454 k-points) to 22 s (bands at 192 k-points) on 16 vCPUs, summing to 67 s.", "BoltzTraP2, band interpolation and Boltzmann transport, 3 runs (6 atoms, 3 bands): from 3 s (77 irreducible k-points) to 4 s (454 irreducible k-points) on 4 vCPUs (AMD EPYC), summing to 10 s.", "Together these used 19 vCPU-minutes."]}}